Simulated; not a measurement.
{"series": "The (111) films of Ag (fcc)", "what_changes": "the thickness", "about": "These values are gathered from the members' own records, and the series may have further members that aren't given here. A pair of members is compared in the methods that have both. The methods disagree on it if two put it in opposite orders, each by more than any stated margin, and it's otherwise too close to tell if one is within that margin. Signs are counted likewise. A percentage is null where the mean size is within the margin. Agreement between methods doesn't show that they're right.", "quantities": [{"quantity": "the ballistic conductance per area along [10-1], in 1/(fΩ m²)", "methods_and_checks": ["Plane-wave DFT in VASP, for perfect, free-standing cuts through the crystal, relaxed in r²SCAN in their shortest repeat, and scaled to each other method's lattice. PBEsol+SOC has spin–orbit coupling. Sizes are nominal. The ballistic conductance counts the open channels at 300 K, and isn't a resistivity. It hasn't been checked against measurements."], "members": [{"member": "0.24 nm, of Ag", "r²SCAN": 0.989, "PBEsol": 1.02, "RPBE": 0.938, "PBEsol+SOC": 1.02}, {"member": "0.47 nm, of Ag2", "r²SCAN": 0.972, "PBEsol": 1.0, "RPBE": 0.922, "PBEsol+SOC": 1.0}, {"member": "0.71 nm, of Ag3", "r²SCAN": 0.957, "PBEsol": 0.987, "RPBE": 0.906, "PBEsol+SOC": 0.987}, {"member": "0.95 nm, of Ag4", "note": "In PBEsol the chemical potential is over 0.05 eV from the self-consistent run's Fermi level, so that run's k-points or smearing may be too coarse, and the work function may be as far off.", "r²SCAN": 0.947, "PBEsol": 0.968, "RPBE": 0.895, "PBEsol+SOC": 0.966}, {"member": "1.19 nm, of Ag5", "note": "In PBEsol the chemical potential is over 0.05 eV from the self-consistent run's Fermi level, so that run's k-points or smearing may be too coarse, and the work function may be as far off.", "r²SCAN": 0.932, "PBEsol": 0.932, "RPBE": 0.89, "PBEsol+SOC": 0.932}, {"member": "1.42 nm, of Ag6", "r²SCAN": 0.912, "PBEsol": 0.926, "RPBE": 0.879, "PBEsol+SOC": 0.926}, {"member": "1.90 nm, of Ag8", "r²SCAN": 0.904, "PBEsol": 0.931, "RPBE": 0.864, "PBEsol+SOC": 0.932}, {"member": "2.37 nm, of Ag10", "r²SCAN": 0.905, "PBEsol": 0.923, "RPBE": 0.861, "PBEsol+SOC": 0.923}, {"member": "3.08 nm, of Ag13", "r²SCAN": 0.898, "PBEsol": 0.922, "RPBE": 0.857, "PBEsol+SOC": 0.922}, {"member": "4.03 nm, of Ag17", "r²SCAN": 0.89, "PBEsol": 0.911, "RPBE": 0.847, "PBEsol+SOC": 0.911}, {"member": "4.98 nm, of Ag21", "r²SCAN": 0.893, "PBEsol": 0.91, "RPBE": 0.85, "PBEsol+SOC": 0.91}], "agreement": {"margin": 0.03, "all methods": {"on_each_member's_sign": {"agree": 11, "disagree": 0}, "on_each_pair's_order": {"agree": 26, "disagree": 0, "too_close_to_tell": 29}}, "PBEsol against r²SCAN": {"on_each_member's_sign": {"agree": 11, "disagree": 0}, "on_each_pair's_order": {"agree": 28, "disagree": 0, "too_close_to_tell": 27}, "mean_difference": 0.021, "mean_absolute_difference_as_percent_of_the_mean_size": 2.3, "mean_absolute_difference_in_changes_between_members_as_percent_of_their_mean_size": 24.8}, "RPBE against r²SCAN": {"on_each_member's_sign": {"agree": 11, "disagree": 0}, "on_each_pair's_order": {"agree": 29, "disagree": 0, "too_close_to_tell": 26}, "mean_difference": -0.0445, "mean_absolute_difference_as_percent_of_the_mean_size": 4.8, "mean_absolute_difference_in_changes_between_members_as_percent_of_their_mean_size": 16.9}, "PBEsol+SOC against r²SCAN": {"on_each_member's_sign": {"agree": 11, "disagree": 0}, "on_each_pair's_order": {"agree": 28, "disagree": 0, "too_close_to_tell": 27}, "mean_difference": 0.0209, "mean_absolute_difference_as_percent_of_the_mean_size": 2.3, "mean_absolute_difference_in_changes_between_members_as_percent_of_their_mean_size": 25.2}}}, {"quantity": "the ballistic conductance per area along [1-21], in 1/(fΩ m²)", "methods_and_checks": ["Plane-wave DFT in VASP, for perfect, free-standing cuts through the crystal, relaxed in r²SCAN in their shortest repeat, and scaled to each other method's lattice. PBEsol+SOC has spin–orbit coupling. Sizes are nominal. The ballistic conductance counts the open channels at 300 K, and isn't a resistivity. It hasn't been checked against measurements."], "members": [{"member": "0.24 nm, of Ag", "r²SCAN": 0.946, "PBEsol": 0.966, "RPBE": 0.902, "PBEsol+SOC": 0.966}, {"member": "0.47 nm, of Ag2", "r²SCAN": 0.931, "PBEsol": 0.95, "RPBE": 0.888, "PBEsol+SOC": 0.95}, {"member": "0.71 nm, of Ag3", "r²SCAN": 0.911, "PBEsol": 0.929, "RPBE": 0.868, "PBEsol+SOC": 0.928}, {"member": "0.95 nm, of Ag4", "note": "In PBEsol the chemical potential is over 0.05 eV from the self-consistent run's Fermi level, so that run's k-points or smearing may be too coarse, and the work function may be as far off.", "r²SCAN": 0.897, "PBEsol": 0.901, "RPBE": 0.854, "PBEsol+SOC": 0.899}, {"member": "1.19 nm, of Ag5", "note": "In PBEsol the chemical potential is over 0.05 eV from the self-consistent run's Fermi level, so that run's k-points or smearing may be too coarse, and the work function may be as far off.", "r²SCAN": 0.878, "PBEsol": 0.869, "RPBE": 0.846, "PBEsol+SOC": 0.868}, {"member": "1.42 nm, of Ag6", "r²SCAN": 0.858, "PBEsol": 0.865, "RPBE": 0.833, "PBEsol+SOC": 0.865}, {"member": "1.90 nm, of Ag8", "r²SCAN": 0.851, "PBEsol": 0.87, "RPBE": 0.818, "PBEsol+SOC": 0.87}, {"member": "2.37 nm, of Ag10", "r²SCAN": 0.851, "PBEsol": 0.861, "RPBE": 0.815, "PBEsol+SOC": 0.86}, {"member": "3.08 nm, of Ag13", "r²SCAN": 0.845, "PBEsol": 0.861, "RPBE": 0.81, "PBEsol+SOC": 0.86}, {"member": "4.03 nm, of Ag17", "r²SCAN": 0.837, "PBEsol": 0.851, "RPBE": 0.801, "PBEsol+SOC": 0.85}, {"member": "4.98 nm, of Ag21", "r²SCAN": 0.84, "PBEsol": 0.85, "RPBE": 0.804, "PBEsol+SOC": 0.849}], "agreement": {"margin": 0.03, "all methods": {"on_each_member's_sign": {"agree": 11, "disagree": 0}, "on_each_pair's_order": {"agree": 27, "disagree": 0, "too_close_to_tell": 28}}, "PBEsol against r²SCAN": {"on_each_member's_sign": {"agree": 11, "disagree": 0}, "on_each_pair's_order": {"agree": 30, "disagree": 0, "too_close_to_tell": 25}, "mean_difference": 0.0116, "mean_absolute_difference_as_percent_of_the_mean_size": 1.5, "mean_absolute_difference_in_changes_between_members_as_percent_of_their_mean_size": 21.5}, "RPBE against r²SCAN": {"on_each_member's_sign": {"agree": 11, "disagree": 0}, "on_each_pair's_order": {"agree": 31, "disagree": 0, "too_close_to_tell": 24}, "mean_difference": -0.0369, "mean_absolute_difference_as_percent_of_the_mean_size": 4.2, "mean_absolute_difference_in_changes_between_members_as_percent_of_their_mean_size": 15.1}, "PBEsol+SOC against r²SCAN": {"on_each_member's_sign": {"agree": 11, "disagree": 0}, "on_each_pair's_order": {"agree": 29, "disagree": 0, "too_close_to_tell": 26}, "mean_difference": 0.0109, "mean_absolute_difference_as_percent_of_the_mean_size": 1.5, "mean_absolute_difference_in_changes_between_members_as_percent_of_their_mean_size": 22.5}}}, {"quantity": "the excess energy over the bulk and any surplus element, for the nominal surface, as a mean of both faces, in J/m²", "methods_and_checks": ["Plane-wave DFT in VASP, for perfect, free-standing cuts through the crystal, relaxed in r²SCAN in their shortest repeat, and scaled to each other method's lattice. PBEsol+SOC has spin–orbit coupling. Sizes are nominal. The ballistic conductance counts the open channels at 300 K, and isn't a resistivity. It hasn't been checked against measurements."], "members": [{"member": "0.24 nm, of Ag", "r²SCAN": 0.76, "PBEsol": 0.84, "RPBE": 0.41}, {"member": "0.47 nm, of Ag2", "r²SCAN": 0.9, "PBEsol": 0.99, "RPBE": 0.54}, {"member": "0.71 nm, of Ag3", "r²SCAN": 0.91, "PBEsol": 1.01, "RPBE": 0.55}, {"member": "0.95 nm, of Ag4", "note": "In PBEsol the chemical potential is over 0.05 eV from the self-consistent run's Fermi level, so that run's k-points or smearing may be too coarse, and the work function may be as far off.", "r²SCAN": 0.91, "PBEsol": 1.0, "RPBE": 0.55}, {"member": "1.19 nm, of Ag5", "note": "In PBEsol the chemical potential is over 0.05 eV from the self-consistent run's Fermi level, so that run's k-points or smearing may be too coarse, and the work function may be as far off.", "r²SCAN": 0.91, "PBEsol": 1.0, "RPBE": 0.55}, {"member": "1.42 nm, of Ag6", "r²SCAN": 0.91, "PBEsol": 1.01, "RPBE": 0.55}, {"member": "1.90 nm, of Ag8", "r²SCAN": 0.91, "PBEsol": 1.01, "RPBE": 0.55}, {"member": "2.37 nm, of Ag10", "r²SCAN": 0.9, "PBEsol": 1.0, "RPBE": 0.54}, {"member": "3.08 nm, of Ag13", "r²SCAN": 0.91, "PBEsol": 1.0, "RPBE": 0.55}, {"member": "4.03 nm, of Ag17", "r²SCAN": 0.91, "PBEsol": 1.0, "RPBE": 0.54}, {"member": "4.98 nm, of Ag21", "r²SCAN": 0.9, "PBEsol": 1.0, "RPBE": 0.54}], "agreement": {"margin": 0.03, "all methods": {"on_each_member's_sign": {"agree": 11, "disagree": 0}, "on_each_pair's_order": {"agree": 10, "disagree": 0, "too_close_to_tell": 45}}, "PBEsol against r²SCAN": {"on_each_member's_sign": {"agree": 11, "disagree": 0}, "on_each_pair's_order": {"agree": 10, "disagree": 0, "too_close_to_tell": 45}, "mean_difference": 0.0936, "mean_absolute_difference_as_percent_of_the_mean_size": 10.5, "mean_absolute_difference_in_changes_between_members_as_percent_of_their_mean_size": 23.8}, "RPBE against r²SCAN": {"on_each_member's_sign": {"agree": 11, "disagree": 0}, "on_each_pair's_order": {"agree": 10, "disagree": 0, "too_close_to_tell": 45}, "mean_difference": -0.36, "mean_absolute_difference_as_percent_of_the_mean_size": 40.3, "mean_absolute_difference_in_changes_between_members_as_percent_of_their_mean_size": 11.9}}}]}